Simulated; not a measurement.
{"formula": "Nb12NiIn3", "space_group": "Pmmm", "property": "orbital make-up of the electronic states", "method": {"name": "r²SCAN, with Löwdin's projections of the states", "program": "our DFT code", "known_error": "In our tests on 61 crystals, our DFT code and VASP agreed within 0.05 eV on a centre and 1 point on a share nine times in ten, but another choice of orbitals often changes a share by 10 to 60% of itself, and typically moves a centre by 0.1 eV, or by 0.3 for an early metal's d and 0.7 for a metal's p."}, "notes": ["Our DFT code projects the states on free atoms' orbitals, made orthogonal by Löwdin's method, and our own script averages over energy, so counts and shares are approximate.", "A shell's centre is the mean energy of the middle 80% of its filled states, over all its element's atoms, and its marks are the means around their 10% and 90% points. Its count includes its share of the bonds, so a formally empty shell has one too.", "Energies are from the Fermi level, and states are counted down to −12 eV, or −17 for Nb 4d, In 5s and In 5p. A shell may have gaps between its marks, so its centre is a mean and needn't be a level. Weight in a distant band can pull a mark far out, and the centre too.", "Densities of states are of both spins, and are converged to about 5%, except beside narrow peaks and in dips. Those at the Fermi level are averaged over about 0.1 eV, so beside a steep edge they take in its tail.", "The rest of the states lies in shells that aren't named, such as most elements' outer s, or in no orbital, as between the atoms. Most metals' empty p shells aren't projected on, so their neighbours' counts and shares take in part of that weight.", "These states are calculated without spin–orbit coupling, which would split In 5p."], "caution": "The crystal's structure or ground state is in some doubt; see the notes after the results.", "structure": {"cell": {"a": 5.241, "b": 5.241, "c": 10.546}, "sites": [["Nb", "2m", 0, 0.26, 0], ["Nb", "2n", 0, 0.2431, 0.5], ["Nb", "2s", 0.5, 0, 0.1157], ["Nb", "2s", 0.5, 0, 0.3696], ["Nb", "4x", 0.2562, 0.5, 0.2389], ["Ni", "1f", 0.5, 0.5, 0], ["In", "1h", 0.5, 0.5, 0.5], ["In", "2q", 0, 0, 0.2499]], "relaxed_in": "r²SCAN", "starting_structure": "a guess, made by putting other elements into a known structure and scaling its cell"}, "values": {"filled_shells": {"Nb 4d": {"electrons_per_atom": 4.3, "centre_eV": -1.89, "lower_mark_eV": -3.9, "upper_mark_eV": -0.3}, "Ni 3d": {"electrons_per_atom": 8.7, "centre_eV": -2.25, "lower_mark_eV": -3.2, "upper_mark_eV": -1.1}, "In 5s": {"electrons_per_atom": 1.0, "centre_eV": -6.58, "lower_mark_eV": -7.5, "upper_mark_eV": -3.4}, "In 5p": {"electrons_per_atom": 2.3, "centre_eV": -2.68, "lower_mark_eV": -4.3, "upper_mark_eV": -0.9}}, "states_at_the_fermi_level_per_eV_per_atom": 1.1, "mean_states_per_eV_per_atom_in_ranges_from_the_fermi_level": {"−1.5 to 0 eV": 1.02, "−0.3 to 0 eV": 1.12, "0 to 0.3 eV": 1.23, "0 to 1.5 eV": 0.7}, "shares_at_the_fermi_level_percent": {"Nb 4d": 82, "In 5p": 5, "Ni 3d": 5, "In 5s": 1, "the rest": 7}, "states_at_the_fermi_level_per_eV_per_atom_of_its_element": {"Nb 4d": 1.21, "Ni 3d": 0.82, "In 5s": 0.033, "In 5p": 0.29}}, "ground_state": {"method": "r²SCAN", "program": "our DFT code", "energy_above_hull_meV_per_atom": 55, "magnetic_order": "antiferromagnetic", "kind_of_order_is_decided_in_this_method": false}, "notes_on_the_results": {"notes": ["Within 1.5 eV of the Fermi level the density of states, per eV and atom and averaged over about 0.1 eV, is highest (1.42) at −1.40 eV. Within 1.5 eV of the Fermi level it is lowest (0.41) at +0.90 eV.", "The remaining notes are on the crystal's structure and ground state.", "The magnetic order is undecided, since the lowest states are too close to rank with confidence. DFT often gives a metal weak moments that the real one lacks, so this one's may not be real."]}, "run_times": {"this_property": ["Our DFT code, r²SCAN single point with density of states (32 atoms, 147 k-points, 676-point k-mesh for the density of states, spin-polarised): 3.6 min on 16 vCPUs (AMD EPYC)."]}}